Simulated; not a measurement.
{"series": "Adsorption of the compounds MF6 on amorphous Al₂O₃ with 7.2 OH per nm², beyond DFT", "what_changes": "the central atom M", "about": "These values are gathered from the members' own records, and the series may have further members that aren't given here. A pair of members is compared in the methods that have both. The methods disagree on it if two put it in opposite orders, each by more than any stated margin, and it's otherwise too close to tell if one is within that margin. Signs are counted likewise. A percentage is null where the mean size is within the margin. Agreement between methods doesn't show that they're right.", "quantities": [{"quantity": "adsorption energy, in eV", "methods_and_checks": ["Plane-wave PAW DFT, with one adsorbate in a periodic slab's cell. A learned potential proposed the poses, r²SCAN+rVV10 relaxed the best, and the other functionals took its lowest structure, which they relaxed again on metals and left as it was elsewhere, so another form may be lower in them. Each value is for the lowest structure found in which the adsorbate stays whole, counted from the clean slab and the free adsorbate, and is negative for binding. A member that reacted in every start, or in effect in its lowest structure, is missing. Reactions weren't searched for and no barrier was calculated, so a member with no remark on a lower product may be only metastable too. Members can also differ in their cell, as each one's coverage shows, and unlike surfaces in their slab's thickness and in how fully they're ended. The methods beyond DFT are single points on r²SCAN+rVV10's structures. The RPA takes the whole slab and PBEsol's orbitals, and rSE adds renormalised single excitations. A CCSD(T)-corrected value is RPA+rSE's on the slab, or failing that r²SCAN+rVV10's, plus CCSD(T)'s difference from it on a capped cluster."], "members": [{"member": "MoF6", "note": "0.9 per nm²; Mo bonded to the surface's O at 1.75 Å, hydrogen-bonded, with 2 Al–O and 3 O–H bonds of the slab opened, reaching below the outermost atoms; counted from another form of the clean slab, 0.15 eV below its first in r²SCAN+rVV10; counted from a metastable form of the clean slab; in r²SCAN+rVV10 its class is unchecked against measurements; its own record has a doubt; in RPA+rSE its class is unchecked against measurements. ", "RPA+rSE": -1.51, "RPA": -1.67, "r²SCAN+rVV10": -1.96, "rev-vdW-DF2": -1.37, "RPBE-D3": -0.96, "HSE06-D3": -1.92, "ωB97M-V": -1.99}, {"member": "WF6", "note": "0.9 per nm²; W bonded to the surface's O at 1.77 Å, hydrogen-bonded, with 1 Al–O and 2 O–H bonds of the slab opened, reaching below the outermost atoms; counted from a metastable form of the clean slab; in r²SCAN+rVV10 its class is unchecked against measurements; in RPA+rSE its class is unchecked against measurements", "RPA+rSE": -1.67, "RPA": -1.68, "r²SCAN+rVV10": -1.97, "rev-vdW-DF2": -1.42, "RPBE-D3": -1.11, "HSE06-D3": -1.86, "ωB97M-V": -2.02}], "agreement": {"margin": 0.05, "all methods": {"on_each_member's_sign": {"agree": 2, "disagree": 0}, "on_each_pair's_order": {"agree": 0, "disagree": 1}}, "RPA against RPA+rSE": {"on_each_member's_sign": {"agree": 2, "disagree": 0}, "on_each_pair's_order": {"agree": 0, "disagree": 0, "too_close_to_tell": 1}, "mean_difference": -0.085, "mean_absolute_difference_as_percent_of_the_mean_size": 5.3, "mean_absolute_difference_in_changes_between_members_as_percent_of_their_mean_size": 93.7}, "r²SCAN+rVV10 against RPA+rSE": {"on_each_member's_sign": {"agree": 2, "disagree": 0}, "on_each_pair's_order": {"agree": 0, "disagree": 0, "too_close_to_tell": 1}, "mean_difference": -0.375, "mean_absolute_difference_as_percent_of_the_mean_size": 23.6, "mean_absolute_difference_in_changes_between_members_as_percent_of_their_mean_size": 93.7}, "rev-vdW-DF2 against RPA+rSE": {"on_each_member's_sign": {"agree": 2, "disagree": 0}, "on_each_pair's_order": {"agree": 0, "disagree": 0, "too_close_to_tell": 1}, "mean_difference": 0.195, "mean_absolute_difference_as_percent_of_the_mean_size": 12.3, "mean_absolute_difference_in_changes_between_members_as_percent_of_their_mean_size": 68.8}, "RPBE-D3 against RPA+rSE": {"on_each_member's_sign": {"agree": 2, "disagree": 0}, "on_each_pair's_order": {"agree": 1, "disagree": 0}, "mean_difference": 0.555, "mean_absolute_difference_as_percent_of_the_mean_size": 34.9, "mean_absolute_difference_in_changes_between_members_as_percent_of_their_mean_size": 6.2}, "HSE06-D3 against RPA+rSE": {"on_each_member's_sign": {"agree": 2, "disagree": 0}, "on_each_pair's_order": {"agree": 0, "disagree": 1}, "mean_difference": -0.3, "mean_absolute_difference_as_percent_of_the_mean_size": 18.9, "mean_absolute_difference_in_changes_between_members_as_percent_of_their_mean_size": 137.5}, "ωB97M-V against RPA+rSE": {"on_each_member's_sign": {"agree": 2, "disagree": 0}, "on_each_pair's_order": {"agree": 0, "disagree": 0, "too_close_to_tell": 1}, "mean_difference": -0.415, "mean_absolute_difference_as_percent_of_the_mean_size": 26.1, "mean_absolute_difference_in_changes_between_members_as_percent_of_their_mean_size": 81.2}}}]}